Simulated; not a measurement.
{"property": "nucleation of a metal on a surface: a small cluster", "metal": "Ru", "atoms": 3, "substrate": "bare Ge(100), with buckled dimers (p(2×2))", "series": ["Ru clusters on bare Ge(100), with buckled dimers (p(2×2)), by the number of atoms", "Clusters of 3 atoms on bare Ge(100), with buckled dimers (p(2×2)), by the metal", "Clusters of 3 Ru atoms, by the substrate"], "slab": "The slab was cut from the bulk crystal, with 7 atomic layers and an H-capped back. The lowest 2 layers and their H are held. Its cell has 72 atoms. The p(2×2) buckling stands in for the real face's closely related c(4×2).", "method": "Plane-wave PAW DFT, with a dipole correction, a 2×2 k-mesh shifted off Γ and 0.03 eV of Gaussian smearing, from which the energies are extrapolated to none. r²SCAN+rVV10 (cutoff 510 eV) chose the structures. PBEsol (510 eV) and rev-vdW-DF2 (510 eV) relaxed those again wherever they give a value, with no wider search. All are on r²SCAN+rVV10's lattice. In the DFT code each final energy had a search for lower electronic states with collinear spins, which doesn't try every magnetic order. There is no spin–orbit, zero-point or thermal term, and no vibrations were calculated. The free atom is in each method's lowest state, which needn't be the real atom's.", "search": "The learned potentials PET-MAD-S v1.6.0 and PET-OMat-S v1.0.0 (with D3) and a third one relaxed 594 random, grown and altered starts, some of them as deep as the lone adatom, and any that split or came within 4.3 Å of its periodic image was dropped. r²SCAN+rVV10 at 450 eV on a 1×1 k-mesh shifted off Γ began to relax 25 of their low structures, and went on with 3, of which 2 had the full settings. A potential also chose some of the relaxations' steps, but every structure here ends on DFT's own forces (at most 0.06 eV/Å, or 0.08 in the other relaxed methods). The lone adatom was relaxed from a structure that another search had found.", "definitions": "On the learned potentials most of this metal's clusters break bonds of this surface, so flat and heaped ones aren't compared. The energies are of the lowest structure that was met by relaxing clusters onto the surface, and include any reaction, so the binding against free atoms is only a lower bound. A positive binding is a gain.", "known_errors": "This method missed our own marks against measurements. In r²SCAN+rVV10, dimers' binding on metals had a median error of 47% (0.09 eV; always guessing the measured median gives 34%), too strong in 6 of 14, with the right sign in 10 of 11 changes over 0.1 eV. Lone atoms' binding, nearly all on metals, had a median error of 26% (0.53 eV; always guessing the measured median gives 15%), too strong in 21 of 26, with the right sign in 48 of 62 changes over 0.1 eV. Whether the flat cluster of six is the lower gave the observed wetting in 50 of 59 pairs, and wrongly said 'wets' in 9 and 'does not wet' in 0, while guessing that metals alone are wetted gets 50. No nitride, silica or passivated face was among these. A search of twice the effort from another seed, on 5 random pairs of this sort, ended over 0.1 eV lower for 3 of 10 structures and as much higher for 1 (by at most 0.6 eV, or 4% of that one's binding against free atoms).", "doubts": ["Some of these results are doubtful; see the notes after them."], "energies_eV": {"binding per atom, against lone adatoms": {"r²SCAN+rVV10": -0.16, "PBEsol": -0.2, "rev-vdW-DF2": -0.04}, "energy per atom over the bulk metal": {"r²SCAN+rVV10": 0.49, "PBEsol": 0.22, "rev-vdW-DF2": 0.36}, "binding per atom, against free atoms": {"r²SCAN+rVV10": 6.18, "PBEsol": 7.55, "rev-vdW-DF2": 6.8}}, "agreement_on_the_sign": {"binding per atom, against lone adatoms": "too close to tell, as a value is within 0.04 eV of zero"}, "structures_in_r²SCAN+rVV10": {"surface_cell_ang": [[11.31, 0.0], [0.0, 11.31]], "lowest": {"shape": "planar", "distances_between_neighbours_ang": [3.03, 3.09], "each_atom's_nearest_in_the_slab_ang": ["Ge 2.42, Ge 2.48, Ge 2.50, Ge 2.53, Ge 2.53, Ge 2.65", "Ge 2.36, Ge 2.41, Ge 2.46, Ge 2.48, Ge 2.50, Ge 2.64", "Ge 2.46, Ge 2.48, Ge 2.51, Ge 2.54, Ge 2.57, Ge 2.58"], "heights_over_the_clean_slab's_highest_atom_but_H_ang": [-2.06, -1.31, -2.07], "slab_bonds_parted": {"Ge–Ge": 6}, "largest_move_of_a_slab_atom_but_H_ang": 2.47, "bader_charge_e": -1.19, "atoms'_Hirshfeld_moments_muB": [0.0, 0.0, 0.0], "moment_of_the_cell_muB": 0.0, "highest_filled_and_lowest_empty_level_on_the_mesh_from_the_vacuum_eV": [-4.8, -4.48], "binding_within_the_cluster_lifted_off_and_frozen_eV": 2.48, "binding_of_that_frozen_cluster_to_the_slab_eV": 16.07, "distance_to_its_periodic_image_ang": 8.4, "atoms_from_its_middle_ang": ["Ru -2.02 -1.01 -0.25", "Ru 0.91 -0.99 0.50", "Ru 1.11 2.00 -0.26"], "nearest_slab_atoms_ang": ["Ge -0.03 0.07 -1.39", "Ge -0.86 -0.78 2.12", "Ge -0.61 -2.90 0.22", "Ge 2.79 3.64 -0.96", "Ge 3.11 -0.76 1.62", "Ge 1.11 1.83 -2.73", "Ge -1.81 -1.05 -2.72", "Ge 2.36 -2.33 -1.03", "Ge -3.31 -3.07 -0.83", "Ge -4.54 -0.97 0.09", "Ge 1.44 1.05 2.08", "Ge 0.74 4.47 0.37", "Ge 3.57 1.48 0.31", "Ge -3.05 0.34 1.80", "Ge -1.64 1.68 0.00", "Ge -0.40 2.76 1.94"]}}, "lone_adatom": {"binding_against_the_free_atom_eV": {"r²SCAN+rVV10": 6.34, "PBEsol": 7.75, "rev-vdW-DF2": 6.84}, "in_r²SCAN+rVV10": {"each_atom's_nearest_in_the_slab_ang": ["Ge 2.32, Ge 2.60, Ge 2.61"], "heights_over_the_clean_slab's_highest_atom_but_H_ang": [-2.16], "slab_bonds_parted": {"Ge–Ge": 2}, "largest_move_of_a_slab_atom_but_H_ang": 1.15, "bader_charge_e": -0.38, "atoms'_Hirshfeld_moments_muB": [0.0], "moment_of_the_cell_muB": 0.0, "highest_filled_and_lowest_empty_level_on_the_mesh_from_the_vacuum_eV": [-4.73, -4.51]}}, "free_atom's_unpaired_electrons": {"r²SCAN+rVV10": 4.0, "PBEsol": 4.0, "rev-vdW-DF2": 4.0, "HSE06+D3(BJ)": 4.0}, "bulk_metal_cohesive_energy_eV": {"r²SCAN+rVV10": 6.67, "PBEsol": 7.77, "rev-vdW-DF2": 7.16}, "clean_slab_in_r²SCAN+rVV10": {"band_edges_from_the_vacuum_on_a_2x2_mesh_through_Gamma_eV": [-4.95, -4.65]}, "other_runs": "Those of the lone adatom, the clean slab and the other references are in this pair's record of two atoms, and each smaller cluster's in its own.", "notes_on_the_results": {"doubts": ["The lone adatom lies 2.2 Å below the slab's highest atom but H, and so in the surface or a hollow of it.", "An atom of the lowest cluster of 2 lies 2.9 Å below the slab's highest atom but H, and so in the surface or a hollow of it.", "An atom of the lowest cluster lies 2.1 Å below the slab's highest atom but H, and so in the surface or a hollow of it.", "The cluster that the energies use lies wholly beneath the slab's top layer, so they say nothing of how the metal binds to this surface or wets it.", "On the learned potentials, bonds of the slab parted under 100% of the clusters of four that were let down on it. Such structures are many, so a lower one may well have been missed, for the lone adatom too.", "The program questioned the state or energy of the lone adatom in HSE06+D3(BJ) (dispersion_reference_change)."]}, "run_times": ["relaxations with a learned potential, and not DFT, 2 runs (75 atoms): 14 to 28 s each on one shared H100.", "search for a cluster's structures on the learned potential PET-MAD-S v1.6.0 (75 atoms): 1,106 s on 8 vCPUs (AMD EPYC).", "search for a cluster's structures on the learned potential PET-OMat-S v1.0.0 (75 atoms): 560 s on 8 vCPUs (Intel Xeon).", "r²SCAN+rVV10 points of a first look at a cluster, in the DFT code, 3 runs (75 atoms): 326 to 685 s each on 8 vCPUs (AMD EPYC, Intel Xeon).", "r²SCAN+rVV10 points of a first look at a cluster (first steps chosen on PET-MAD-S v1.6.0, corrected to them), in the DFT code, 3 runs (75 atoms): 326 to 355 s each on 8 vCPUs (AMD EPYC).", "r²SCAN+rVV10 points of a first look at a cluster (first steps chosen on PET-OMat-S v1.0.0, corrected to them), in the DFT code, 7 runs (75 atoms): 326 to 782 s each on 8 vCPUs (AMD EPYC, Intel Xeon).", "r²SCAN+rVV10 points that relax a cluster (first steps chosen on PET-MAD-S v1.6.0, corrected to them), in the DFT code (75 atoms): 63 s on 8 vCPUs (AMD EPYC).", "r²SCAN+rVV10 points that relax a cluster, in the DFT code (75 atoms): 172 s on 8 vCPUs (Intel Xeon).", "r²SCAN+rVV10 points that relax a cluster, with the search for lower states (first steps chosen on PET-MAD-S v1.6.0, corrected to them), in the DFT code (75 atoms): 439 s on 16 vCPUs (AMD EPYC).", "search for a cluster's structures at the lone adatom's depth, on the learned potential PET-MAD-S v1.6.0, 4 runs (75 atoms): 86 to 122 s each on 16 vCPUs (AMD EPYC, Intel Xeon).", "search for a cluster's structures at the lone adatom's depth, on the learned potential PET-OMat-S v1.0.0, 4 runs (75 atoms): 107 to 220 s each on 16 vCPUs (AMD EPYC, Intel Xeon).", "r²SCAN+rVV10 points of a first look at a cluster (first steps chosen on PET-MAD-S v1.6.0, corrected to them), in the DFT code, 6 runs (75 atoms): 25 to 32 s each on one H100.", "r²SCAN+rVV10 points of a first look at a cluster (first steps chosen on PET-OMat-S v1.0.0, corrected to them), in the DFT code, 6 runs (75 atoms): 20 to 40 s each on one H100.", "r²SCAN+rVV10 points that relax a cluster (first steps chosen on PET-OMat-S v1.0.0, corrected to them), in the DFT code (75 atoms): 20 s on one H100.", "r²SCAN+rVV10 points that relax a cluster, with the search for lower states (first steps chosen on PET-OMat-S v1.0.0, corrected to them), in the DFT code (75 atoms): 41 s on one H100.", "PBEsol points that relax a cluster, with the search for lower states (first steps chosen on PET-OMat-S v1.0.0, corrected to them), in the DFT code (75 atoms): 40 s on one H100.", "rev-vdW-DF2 points that relax a cluster, with the search for lower states (first steps chosen on PET-OMat-S v1.0.0, corrected to them), in the DFT code (75 atoms): 39 s on one H100.", "r²SCAN+rVV10 single points of a cluster lifted off its slab, with the search for lower states, in the DFT code (3 atoms): 47 s on one H100."]}